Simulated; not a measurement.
{"material": "I-42m Cu₂WS₄(001) on Fm-3m LaN(100)", "family": "junctions of semiconductors and insulators", "design": {"substrate": "LaN", "film": "Cu2WS4", "fit": 1}, "method": "One abrupt interface between two stoichiometric slabs in vacuum, at 0 K, with the film strained to the substrate. Each crystal was relaxed beforehand in r²SCAN+rVV10 in VASP. The learned potential PET-MAD ranked its faces and endings, and with D3 chose the arrangement, and but for a ferromagnet set the film's thinning and inner displacements and each slab's far face, which DFT holds as they are. r²SCAN+rVV10 in our DFT code (PAW, 480 eV, dipole correction) relaxed up to 6 Å on each side of the interface, and the same atoms of each slab alone, for up to three pairs of endings. The values are those of the pair with the highest work of separation less what its two cuts cost in the potential. Band edges are those of the unstrained bulk crystals in HSE06, plus any spin–orbit shift from r²SCAN in VASP, lined up by the atoms' potentials in each slab's middle, and followed to the interface along any field there.", "check_against_measurements": {"summary": "The valence offsets were compared with published measurements on 103 pairs, whatever face was measured, and the conduction offsets on 40, many of them derived from measured gaps. They were 0.91 and 0.93 eV off (root mean square). Half of the valence offsets were within 0.38 eV, but 19 missed by over 1 eV, and the worst by 3.9 eV. Sorted afterwards, those with a face that is said to be made neutral by a partly filled plane, or with a warning of a field, did no better than predicting no change, and those with a gap of over 6 eV were about 1.2 eV off. The work and the dipole are unchecked. About a fifth of the library was added after this comparison: most of its magnets, ordered alloys and semimetals, every crystal of over 24 atoms, and those with Pr, Nd or a noble gas.", "properties": {"valence offset": {"bar": "missed, with a mean error in a change of 0.92 eV, against a bar of 0.35 and 1.76 for predicting no change", "least_change_taken_as_resolved": "0.95 eV"}, "conduction offset": {"bar": "missed, with a mean error in a change of 0.70 eV, against a bar of 0.35 and 1.42 for predicting no change", "least_change_taken_as_resolved": "0.95 eV"}}}, "known_limit": "Our DFT code often warns that a k-mesh, which is shifted off Γ, lacks the crystal's symmetry. For 107 bulk crystals with that warning, the HSE06 gaps were within 0.1 eV of VASP's. Its effect on the slabs is untested.", "warnings": ["Nothing tests whether the two crystals would react, or whether this interface could be grown. Other faces, endings or oxygen contents can give very different values."], "caution": "Some of these results are doubtful; see the notes after them.", "substrate": {"formula": "LaN", "space_group": "Fm-3m", "lattice_lengths_A": [5.29, 5.29, 5.29], "face": "(100)", "cells_in_the_ending": 1, "outer_planes_before_relaxing": "LaN, LaN at 2.6 Å", "hse06_gap_eV": 0.64, "spin_orbit_coupling_included": true, "bare_ionisation_energy_eV": 3.46, "bare_electron_affinity_eV": 2.82}, "film": {"formula": "Cu2WS4", "space_group": "I-42m", "lattice_lengths_A": [5.397, 5.397, 10.104], "face": "(001)", "cells_in_the_ending": 1, "outer_planes_before_relaxing": "S₂, Cu₂W at 1.3 Å, S₂ at 2.6 Å", "hse06_gap_eV": 2.3, "spin_orbit_coupling_included": true, "bare_ionisation_energy_eV": 6.35, "bare_electron_affinity_eV": 4.05}, "fit": "1 cell of Cu₂WS₄(001) on 2 of LaN(100), with [100] along [001], in 28.0 Å² and 64 atoms; the film is strained by −2.0% and −2.0% in the plane and +2.7% along its normal", "values": {"valence_offset_eV": -1.65, "conduction_offset_eV": 0.01, "work_of_separation_J_per_m2": 0.63, "shortest_distance_across_A": 3.25, "interface_dipole_eV": 1.24, "alignment": "between types I and II, as the two conduction edges are nearly level"}, "standard_errors": {"valence_offset_eV": 0.2, "conduction_offset_eV": 0.2}, "definitions": {"valence_offset_eV": "The film's valence edge less the substrate's.", "conduction_offset_eV": "The film's conduction edge less the substrate's.", "work_of_separation_J_per_m2": "The energy to part the interface into two relaxed slabs, with the film still strained.", "shortest_distance_across_A": "The shortest distance between an atom of the substrate and one of the film.", "interface_dipole_eV": "How far joining raises the film's levels against the substrate's, from where a common vacuum level puts them.", "standard_errors": "Rough allowances for tied endings, a field in a slab or charge in r²SCAN's bands. They aren't statistical, and leave out the method's own error."}, "search": ["the learned potential PET-MAD, with D3's dispersion, relaxed 32 placings, and has a work of separation of 0.96 J/m² for this one", "LaN ends, before relaxing and in one cell of its face, in LaN, LaN at 2.6 Å", "Cu₂WS₄ ends, before relaxing and in one cell of its face, in S₂, Cu₂W at 1.3 Å, S₂ at 2.6 Å"], "other_endings": [], "bonding": "shortest distance across 3.25 Å (S–La, the film's atom first); contacts within 1.17 times their covalent radii and 0.7 Å of both atoms' shortest: S–La 14.3 per nm² at 3.25–3.32 Å", "structure": {"cell_A": [[3.741, 3.741, 0.0], [-3.741, 3.741, 0.0], [0.0, 0.0, 56.0]], "symbols": "La N La N La N La N La N La N La N La N La N La N La N La N La N La N La N La N La N La N S S Cu Cu W S S S S Cu Cu W S S S S Cu Cu W S S S S Cu Cu W S S", "substrate_atoms": 36, "positions_from_the_learned_potential_A": [[0.0, 0.0, 7.09], [-1.88, 5.6, 7.19], [-1.87, 5.61, 9.62], [3.74, 3.74, 9.54], [-3.74, 3.74, 12.22], [-1.87, 5.61, 12.22], [1.87, 1.87, 14.86], [0.0, 0.0, 14.86], [0.0, 0.0, 17.51], [1.87, 1.87, 17.51], [-1.87, 5.61, 20.15], [-3.74, 3.74, 20.15], [0.0, 0.0, 22.8], [-1.87, 5.61, 22.8], [1.86, 1.87, 25.39], [-0.0, 7.48, 25.39], [3.7, 3.74, 28.02], [-1.71, 5.58, 27.76], [0.0, 3.74, 7.09], [1.86, 5.6, 7.19], [-1.87, 1.87, 9.62], [-0.0, 3.74, 9.54], [0.0, 3.74, 12.22], [1.87, 5.61, 12.22], [-1.87, 1.87, 14.86], [0.0, 3.74, 14.86], [0.0, 3.74, 17.51], [-1.87, 1.87, 17.51], [-1.87, 1.87, 20.15], [0.0, 3.74, 20.15], [0.0, 3.74, 22.8], [-1.87, 1.87, 22.8], [1.85, 5.61, 25.4], [0.0, 3.74, 25.4], [-0.07, 3.74, 28.0], [-1.72, 1.87, 27.76], [1.99, 3.74, 48.91], [-1.62, 3.74, 48.9], [-1.68, 5.62, 47.58], [-1.69, 1.87, 47.58], [0.18, 3.75, 47.59], [0.18, 5.55, 46.27], [0.18, 1.95, 46.27], [-1.76, 3.75, 43.66], [2.12, 3.75, 43.66], [-1.68, 1.88, 42.34], [-1.68, 5.62, 42.35], [-3.56, 3.75, 42.34], [0.19, 1.81, 41.03], [0.19, 5.69, 41.03], [1.98, 3.75, 38.47], [-1.62, 3.75, 38.47], [-1.68, 5.62, 37.15], [-1.68, 1.88, 37.16], [0.18, 3.75, 37.15], [0.19, 5.56, 35.84], [0.19, 1.95, 35.84], [-1.76, 3.75, 33.33], [2.13, 3.75, 33.31], [-1.67, 1.89, 32.02], [-1.67, 5.61, 32.02], [-3.55, 3.75, 32.01], [0.2, 1.85, 30.68], [0.2, 5.65, 30.68]], "relaxed_positions_A": [[0.0, 0.0, 7.09], [-1.88, 5.6, 7.19], [-1.87, 5.61, 9.62], [3.74, 3.74, 9.54], [-3.74, 3.74, 12.22], [-1.87, 5.61, 12.22], [1.87, 1.87, 14.86], [0.0, 0.0, 14.86], [0.0, 0.0, 17.51], [1.87, 1.87, 17.51], [-1.87, 5.61, 20.15], [-3.74, 3.74, 20.15], [0.0, 0.0, 22.8], [-1.87, 5.61, 22.8], [1.85, 1.87, 25.45], [0.0, 7.48, 25.5], [3.69, 3.74, 28.05], [-1.72, 5.6, 27.83], [0.0, 3.74, 7.09], [1.86, 5.6, 7.19], [-1.87, 1.87, 9.62], [-0.0, 3.74, 9.54], [0.0, 3.74, 12.22], [1.87, 5.61, 12.22], [-1.87, 1.87, 14.86], [0.0, 3.74, 14.86], [0.0, 3.74, 17.51], [-1.87, 1.87, 17.51], [-1.87, 1.87, 20.15], [0.0, 3.74, 20.15], [0.0, 3.74, 22.8], [-1.87, 1.87, 22.8], [1.85, 5.61, 25.45], [0.0, 3.74, 25.52], [-0.06, 3.74, 28.04], [-1.72, 1.87, 27.83], [1.99, 3.74, 48.96], [-1.62, 3.74, 48.95], [-1.68, 5.61, 47.63], [-1.68, 1.87, 47.63], [0.19, 3.74, 47.64], [0.19, 5.54, 46.32], [0.19, 1.94, 46.32], [-1.75, 3.74, 43.72], [2.13, 3.75, 43.71], [-1.68, 1.88, 42.4], [-1.68, 5.61, 42.4], [-3.55, 3.75, 42.4], [0.19, 1.81, 41.08], [0.19, 5.69, 41.08], [1.99, 3.74, 38.53], [-1.61, 3.75, 38.52], [-1.68, 5.62, 37.21], [-1.68, 1.87, 37.21], [0.19, 3.75, 37.21], [0.19, 5.55, 35.89], [0.19, 1.95, 35.89], [-1.73, 3.75, 33.38], [2.12, 3.75, 33.38], [-1.67, 1.88, 32.06], [-1.67, 5.61, 32.06], [-3.55, 3.75, 32.08], [0.2, 1.82, 30.73], [0.2, 5.68, 30.73]], "largest_force_eV_per_A": 0.024}, "notes_on_the_results": {"warnings": ["In the slab of Cu₂WS₄, the elements' potentials have shifted from the bulk's by amounts that differ by 0.27 eV, and their mean places its edges.", "In r²SCAN's narrower gaps the two crystals' bands overlap, so charge that passes between them may make the offsets too small."]}, "run_times": ["structure search with the learned potential PET-MAD and D3 (64 atoms): 101 s on 16 vCPUs (AMD EPYC).", "r²SCAN+rVV10 potentials and edges of a bulk crystal in our DFT code, 2 runs (2 to 7 atoms): 3 to 9 s each on 16 vCPUs (AMD EPYC).", "HSE06 band edges of a bulk crystal in our DFT code, 2 runs (2 to 7 atoms): 4 to 12 s each on 16 vCPUs (AMD EPYC).", "r²SCAN+rVV10 relaxation of a slab in our DFT code, 3 runs (28 to 64 atoms): 28 to 265 s each on 16 vCPUs (AMD EPYC, Intel Xeon).", "r²SCAN+rVV10 single point of a slab in our DFT code, 3 runs (28 to 64 atoms): 16 to 187 s each on 16 vCPUs (AMD EPYC, Intel Xeon)."]}